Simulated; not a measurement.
{"property": "binding of a point defect to a dislocation", "host": "Mo", "host_structure": "bcc", "dislocation": "⟨100⟩ edge dislocation", "burgers_vector": "⟨100⟩, 3.13 Å long", "line": "⟨011⟩", "glide_plane": "{011}", "defect": "Ni in place of Mo", "series": ["Substitutes for Mo, and its vacancy, at the ⟨100⟩ edge dislocation in Mo, by defect", "Ni in place of Mo at the dislocations of Mo, by dislocation", "Substitutional Ni at the ⟨100⟩ edge dislocation in bcc elements, by host"], "definition": "The defect's energy in the perfect crystal less that at its best place found at the core, each over the same cell without it, so that a positive value means attraction. The defect is defined by the atoms added and removed, and may take any shape.", "cell": "A periodic cell of 588 atoms, 8.9 Å long along the line, has two straight dislocations of opposite sign. Each lies 20 Å from the nearest other, and the cell was strained to cancel its mean normal stresses across the line, which leaves shear stresses of up to 0.5 GPa. One dislocation takes the defect.", "method": "Plane-wave PAW DFT in our DFT code, at 0 K, with no vibrations or spin–orbit coupling. Every run has a cutoff of 330 eV (the middle of its fade, and below the program's default for many elements) and Gaussian smearing of 0.25 eV. PBEsol relaxed the structures, at its own lattice. The values in r²SCAN and RPBE are single points on those, scaled to each one's own volume. Each supercell's energy follows our DFT code's search for lower electronic states, magnetic ones included. The reference is a perfect supercell of 252 atoms with the same length along the line. Forces are under 0.02 eV/Å, with the atoms over 11 Å across the line from the defect held, on a 1×1×2 k-mesh that is shifted by a quarter step. Half-shifted meshes of 2×2×7 and 3×3×7 in the two cells, run from the same moments with no new search, change PBEsol's binding by +0.00 eV, which is added to each method's value. They also decide between places within 0.08 eV.", "search": "At the core the learned potential PET-OMat made 47 relaxations, from unlike sites and from random leaps. DFT relaxed 4 structures: the lowest of those and some sites picked for their strain or bonding. The perfect crystal was searched likewise, with 1 in DFT.", "known_errors": "This kind of calculation narrowly missed its check against measurements. r²SCAN gave 9 of 13 bindings within a factor of 1.5 (median error 18%), while H in Al, N in Fe, O in Ta and Ag in Al were 36 to 70% too weak. Differences between like cases had 13 of 16 signs right, but a median error of 53%, where 50% was allowed. That covers only the hosts Al, Fe, Ni, Cu, Ag, Ta and W. In a test with embedded-atom potentials, this cell bound a vacancy 3% more strongly in W and 0% more strongly in Fe than a cell over twice as wide. In 5 DFT repeats, a line at least half as long again changed the binding by 0.015 eV (3%) on average. In 11 random cases, a search twice as wide and from another seed changed none by over 0.03 eV (3%). On nine bindings in Al, Cu, Mo and W, eight of them in smaller cells, r²SCAN in VASP differed by 0.012 eV (2%) on average, and by at most 0.035 eV (9%). On 27 in Al, Nb and Ta it differed by 0.029 eV (4%) on average, and most for Fe, whose moments differed too: by 0.12 eV (14%) in Ta, and by 0.23 eV in Nb, where our DFT code found no binding. In 58 tests of r²SCAN, PBEsol and RPBE on small cells, these settings gave forces within 0.5% of those at 600 eV with the default cores.", "binding_energy_eV": {"PBEsol": 2.07, "r²SCAN": 2.11, "RPBE": 1.86}, "agreement": "All find attraction. They span 0.25 eV, or 12% of their mean size.", "by_place": {"about": "PBEsol's binding at each unlike place that it relaxed, on the relaxations' mesh, plus the finer meshes' change of the best place's binding. So the other rows can be 0.1 eV off.", "columns": ["x from the core's middle (Å)", "y", "the clean site's volume (% over the crystal's)", "nearest atoms", "binding (eV)"], "rows": [[0.8, -1.5, -6.2, "11 Mo at 2.47–2.95 Å", 2.07], [-0.7, -1.5, 1.6, "11 Mo at 2.45–2.98 Å", 1.75], [0.8, 1.7, 23.7, "5 Mo at 2.34–2.61 Å", 0.76], [3.9, -14.6, -0.3, "14 Mo at 2.69–3.11 Å", 0.03, "between the dislocations"]]}, "structures_in_PBEsol": {"about": "Of the main states. Atoms are given in Å from the guest, with z along the line, and at the core y normal to {011}. The crystal's nearest neighbours are 2.71 Å apart. A Löwdin charge depends on its basis, and suits only a comparison of the two places.", "clean_core": {"atoms_unlike_the_crystal's_by_common_neighbour_analysis_in_4.43_ang_of_line": {"other": 12}}, "at_the_core": {"ang_from_the_core's_middle": 1.8, "side": "the extra half-plane's (compressed)", "clean_site's_Voronoi_volume_percent_over_the_crystal's": -6.2, "nearest_atoms": "11 Mo at 2.47–2.95 Å", "ang_off_its_site": 0.15, "host_atoms_that_moved_over_0.3_bonds": 0, "Lowdin_charge_e": 0.43, "moment_added_to_the_cell_muB": 0.0, "atoms": ["Ni 0.00 0.00 0.00", "Mo -1.54 -1.93 0.00", "Mo 1.46 -1.99 0.00", "Mo 0.38 2.47 0.00", "Mo 1.27 0.31 -2.21", "Mo 1.27 0.31 2.21", "Mo -1.36 0.41 2.17", "Mo -1.36 0.41 -2.18", "Mo 2.64 0.42 0.00", "Mo -2.67 0.55 0.00", "Mo -0.04 -1.99 -2.18", "Mo -0.04 -1.99 2.18"]}, "in_the_perfect_crystal": {"nearest_atoms": "14 Mo at 2.71–3.08 Å", "ang_off_its_site": 0.01, "host_atoms_that_moved_over_0.3_bonds": 0, "Lowdin_charge_e": 0.43, "moment_added_to_the_cell_muB": 0.0, "atoms": ["Ni 0.00 0.00 0.00", "Mo -1.57 -2.21 0.00", "Mo 1.57 -2.21 0.00", "Mo -1.56 0.00 -2.22", "Mo -1.56 2.22 0.00", "Mo -1.56 0.00 2.23", "Mo 1.57 0.01 2.22", "Mo 1.57 0.01 -2.22", "Mo 1.57 2.22 0.00", "Mo 0.00 -2.17 -2.17", "Mo -3.07 0.00 0.00", "Mo 0.00 -2.17 2.18", "Mo 0.00 2.18 -2.17", "Mo 0.00 2.18 2.18", "Mo 3.08 0.01 0.00"]}}, "run_times": ["PBEsol relaxation of the host alone in the dipole's cell, with a search for lower electronic states, in our DFT code (588 atoms): 166 s on one H200.", "a search of a defect's sites and shapes, with the learned potential PET-OMat, 2 runs (252 to 588 atoms): 54 to 118 s each on 16 vCPUs (AMD EPYC).", "PBEsol relaxation of the defect in the dipole's cell, with a search for lower electronic states, in our DFT code, 4 runs (588 atoms): 175 to 219 s each on one H100.", "PBEsol single point of the host alone in the dipole's cell, on a finer mesh, in our DFT code (588 atoms): 70 s on one H200.", "PBEsol single point of the defect in the dipole's cell, on a finer mesh, in our DFT code (588 atoms): 96 s on one H100.", "r²SCAN single point of the defect in the dipole's cell, with a search for lower electronic states, in our DFT code (588 atoms): 273 s on one H100.", "r²SCAN single point of the host alone in the dipole's cell, with a search for lower electronic states, in our DFT code (588 atoms): 254 s on one H200.", "RPBE single point of the defect in the dipole's cell, with a search for lower electronic states, in our DFT code (588 atoms): 154 s on one H100.", "RPBE single point of the host alone in the dipole's cell, with a search for lower electronic states, in our DFT code (588 atoms): 136 s on one H200.", "PBEsol relaxation of the host alone in the perfect supercell, with a search for lower electronic states, in our DFT code (252 atoms): 1,207 s on 16 vCPUs (AMD EPYC).", "PBEsol relaxation of the defect in the perfect supercell, with a search for lower electronic states, in our DFT code (252 atoms): 42 s on one H100.", "PBEsol single point of the host alone in the perfect supercell, on a finer mesh, in our DFT code (252 atoms): 23 s on one H200.", "PBEsol single point of the defect in the perfect supercell, on a finer mesh, in our DFT code (252 atoms): 35 s on one H100.", "r²SCAN single point of the defect in the perfect supercell, with a search for lower electronic states, in our DFT code (252 atoms): 78 s on one H100.", "r²SCAN single point of the host alone in the perfect supercell, with a search for lower electronic states, in our DFT code (252 atoms): 2,073 s on 16 vCPUs (AMD EPYC).", "RPBE single point of the defect in the perfect supercell, with a search for lower electronic states, in our DFT code (252 atoms): 39 s on one H100.", "RPBE single point of the host alone in the perfect supercell, with a search for lower electronic states, in our DFT code (252 atoms): 1,298 s on 16 vCPUs (AMD EPYC)."]}